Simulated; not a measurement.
{"material": "I4₁/amd Sn(101) on Cmce P(010)", "family": "metals on semiconductors and insulators", "design": {"substrate": "P", "film": "Sn", "fit": 1}, "method": "One abrupt interface between two stoichiometric slabs in vacuum, at 0 K, with the film strained to the substrate. Indices are on the axes of each space group's standard setting. Each crystal was relaxed beforehand in r²SCAN+rVV10 in VASP. The learned potential PET-MAD ranked its faces and endings, and with D3 chose the arrangement, and but for magnetic metals and some other magnets set the film's thinning and inner displacements and each slab's far face, which DFT holds as they are. r²SCAN+rVV10 in our DFT code (PAW, 480 eV, dipole correction) relaxed up to 6 Å on each side of the interface, and the same atoms of each slab alone, for up to three pairs of endings. The values are those of the pair with the highest work of separation less the cost of its two cuts, which is the potential's less what the bare slabs gain in DFT. Band edges are those of the unstrained bulk crystals in HSE06, plus any spin–orbit shift from r²SCAN in VASP, lined up by the atoms' potentials in each slab's middle, and followed to the interface along any field there.", "check_against_measurements": {"summary": "The barriers were compared with published measurements on 249 pairs, whatever face was measured and with a pair's two barriers related by its measured gap, and were 0.45 eV off for electrons and 0.53 for holes (root mean square), with the largest misses on wide gaps. Their differences between two substrates under one metal beat predicting none, though for electrons only narrowly without the gaps of over 5 eV, but those between two metals on one substrate didn't: they were 0.44 eV off against 0.38, though 70% of those measured at 0.2 eV or more had the right sign. The works were compared with those of 62 pairs, mostly from liquid drops on ceramics or glass and then raised by 28% (the median by which the solid metals' calculated surface energies exceed their liquids' measured surface tensions), and were 0.76 J/m² too high on average, most of all on nitrides, SiC and diamond, and their differences were worse than predicting none (1.04 against 0.54 J/m²). The dipole is unchecked. Where two metals' barriers were calculated to differ by 0.65 eV or more, the measured difference was typically a third of that, so a ranking of metals is the calculation's, and may not hold in real contacts. The 25 electron barriers that were calculated at 0.6 eV or less, with 1.5 eV or more for holes, were 0.5 eV too low on average. About a fifth of the library was added after this comparison: most of its magnets, ordered alloys and semimetals, every crystal of over 24 atoms, and those with Pr, Nd or a noble gas. Eleven electron barriers with those metals, seven of them Cr's, were then 0.77 eV off, or 0.43 without Cr on BN, which was 2.2 eV too low. Three more were stopped unfinished.", "properties": {"electron barrier": {"bar": "missed, with an error in a change of substrate of 0.63 eV, against a bar of 0.40 and 1.31 for predicting no change", "least_change_taken_as_resolved": "0.65 eV"}, "hole barrier": {"bar": "missed, with an error in a change of substrate of 0.80 eV, against a bar of 0.40 and 1.71 for predicting no change", "least_change_taken_as_resolved": "0.8 eV"}}, "failed": {"a barrier's change between two metals on one substrate": "an error of 0.44 eV, against a bar of 0.40 and 0.38 for predicting no change", "work of separation": "an error in a change of 1.04 J/m², against a bar of 0.45 and 0.54 for predicting no change"}}, "known_limit": "Against measurements of liquid metals on crystals with a gap, this method's works of separation did worse than predicting no change. They are those of ideal, clean faces, and can be many times the measured ones, above all on diamond, SiC and nitrides. Our DFT code often warns that a k-mesh, which is shifted off Γ, lacks the crystal's symmetry. For 107 bulk crystals with that warning, the HSE06 gaps were within 0.1 eV of VASP's. Its effect on the slabs is untested.", "warnings": ["Nothing tests how far the two crystals would react in time, or whether this interface could be grown. Other faces, endings or oxygen contents can give very different values."], "caution": "Some of these results are doubtful; see the notes after them.", "substrate": {"formula": "P", "space_group": "Cmce", "lattice_lengths_A": [3.287, 10.659, 4.484], "face": "(010)", "cells_in_the_ending": 1, "outer_planes_before_relaxing": "P₂, P₂ at 2.1 Å", "hse06_gap_eV": 0.39, "r2scan_rvv10_gap_without_spin_orbit_coupling_eV": 0.01, "spin_orbit_coupling_included": false, "bare_ionisation_energy_eV": 4.66, "bare_electron_affinity_eV": 4.27}, "film": {"formula": "Sn", "space_group": "I4_1/amd", "lattice_lengths_A": [5.836, 5.836, 3.185], "face": "(101)", "cells_in_the_ending": 1, "outer_planes_before_relaxing": "Sn, Sn at 0.7 Å, Sn at 2.8 Å", "note": "The lattice lengths are the unstrained crystal's, and the bare levels the strained film's.", "bare_work_function_eV": 4.07}, "fit": "3 cells of Sn(101) on 4 of P(010), with [10-1] along [100], in 59.0 Å² and 110 atoms; the film is strained by +2.4% and −1.1% in the plane and +0.0% along its normal", "values": {"electron_barrier_eV": 0.21, "hole_barrier_eV": 0.18, "work_of_separation_J_per_m2": 0.51, "shortest_distance_across_A": 3.09, "interface_dipole_eV": -0.42}, "standard_errors": {"electron_barrier_eV": 0.2, "hole_barrier_eV": 0.2, "interface_dipole_eV": 0.2}, "definitions": {"electron_barrier_eV": "The substrate's conduction edge less the Fermi level.", "hole_barrier_eV": "The Fermi level less the substrate's valence edge.", "work_of_separation_J_per_m2": "The energy to part the interface into two relaxed slabs, with the film still strained.", "shortest_distance_across_A": "The shortest distance between an atom of the substrate and one of the film.", "interface_dipole_eV": "How far joining raises the film's levels against the substrate's, from where a common vacuum level puts them.", "standard_errors": "Rough allowances for tied endings, a field in a slab, charge in r²SCAN's bands or a semimetal's gap on the k-mesh. They aren't statistical, and leave out the method's own error."}, "search": ["the learned potential PET-MAD, with D3's dispersion, relaxed 32 placings, and has a work of separation of 0.52 J/m² for this one", "P ends, before relaxing and in one cell of its face, in P₂, P₂ at 2.1 Å", "Sn ends, before relaxing and in one cell of its face, in Sn, Sn at 0.7 Å, Sn at 2.8 Å"], "other_endings": [], "bonding": "shortest distance across 3.09 Å (Sn–P, the film's atom first); contacts within 1.17 times their covalent radii and 0.7 Å of both atoms' shortest: none", "structure": {"cell_A": [[-6.574, 0.0, 0.0], [-3.287, -8.967, 0.0], [0.0, 0.0, 51.2]], "symbols": "P P P P P P P P P P P P P P P P P P P P P P P P P P P P P P P P P P P P P P P P P P P P P P P P P P P P P P P P P P P P P P P P P P P P P P P P P P P P P P P P Sn Sn Sn Sn Sn Sn Sn Sn Sn Sn Sn Sn Sn Sn Sn Sn Sn Sn Sn Sn Sn Sn Sn Sn Sn Sn Sn Sn Sn Sn", "substrate_atoms": 80, "positions_from_the_learned_potential_A": [[-4.94, -2.59, 6.83], [-6.58, -4.05, 6.83], [-4.94, -1.81, 8.92], [-6.58, -0.35, 8.92], [-6.57, -2.63, 12.14], [-4.93, -4.1, 12.14], [-6.57, -1.85, 14.25], [-4.93, -0.39, 14.25], [-4.93, -2.63, 17.47], [-6.57, -4.1, 17.47], [-4.93, -1.85, 19.58], [-6.57, -0.39, 19.58], [-6.57, -2.63, 22.8], [-4.93, -4.1, 22.8], [-6.57, -1.85, 24.91], [-4.93, -0.39, 24.91], [-4.93, -2.53, 28.11], [-6.57, -3.99, 28.13], [-4.92, -1.7, 30.23], [-6.56, -0.21, 30.18], [-1.65, -2.59, 6.83], [-3.3, -4.05, 6.83], [-1.65, -1.81, 8.92], [-3.3, -0.35, 8.92], [-3.29, -2.63, 12.14], [-1.64, -4.1, 12.14], [-3.29, -1.85, 14.25], [-1.64, -0.39, 14.25], [-1.64, -2.63, 17.47], [-3.29, -4.1, 17.47], [-1.64, -1.85, 19.58], [-3.29, -0.39, 19.58], [-3.29, -2.63, 22.8], [-1.64, -4.1, 22.8], [-3.29, -1.85, 24.91], [-1.64, -0.39, 24.91], [-1.64, -2.53, 28.1], [-3.28, -3.99, 28.11], [-1.64, -1.68, 30.21], [-3.29, -0.21, 30.17], [-4.94, -7.07, 6.83], [-6.58, -8.53, 6.83], [-4.94, -6.29, 8.92], [-6.58, -4.83, 8.92], [-6.57, -7.11, 12.14], [-4.93, -8.58, 12.14], [-6.57, -6.34, 14.25], [-4.93, -4.87, 14.25], [-4.93, -7.11, 17.47], [-6.57, -8.58, 17.47], [-4.93, -6.34, 19.58], [-6.57, -4.87, 19.58], [-6.57, -7.11, 22.8], [-4.93, -8.58, 22.8], [-6.57, -6.34, 24.91], [-4.93, -4.87, 24.91], [-4.93, -6.96, 28.1], [-6.57, -8.43, 28.06], [-4.92, -6.24, 30.25], [-6.55, -4.73, 30.28], [-8.23, -7.07, 6.83], [-3.3, -8.53, 6.83], [-8.23, -6.29, 8.92], [-3.3, -4.83, 8.92], [-3.29, -7.11, 12.14], [-8.22, -8.58, 12.14], [-3.29, -6.34, 14.25], [-8.22, -4.87, 14.25], [-8.22, -7.11, 17.47], [-3.29, -8.58, 17.47], [-8.22, -6.34, 19.58], [-3.29, -4.87, 19.58], [-3.29, -7.11, 22.8], [-8.22, -8.58, 22.8], [-3.29, -6.34, 24.91], [-8.22, -4.87, 24.91], [-8.21, -6.96, 28.11], [-3.28, -8.43, 28.06], [-8.21, -6.2, 30.25], [-3.29, -4.72, 30.26], [-5.36, -7.31, 44.37], [-8.38, -7.31, 44.16], [-3.68, -7.32, 41.77], [-6.74, -7.31, 41.47], [-8.74, -7.31, 39.07], [-5.15, -7.31, 38.5], [-7.06, -7.31, 36.11], [-3.52, -7.31, 35.85], [-5.36, -7.31, 33.36], [-8.38, -7.24, 32.97], [-5.36, -1.33, 44.37], [-1.8, -1.33, 44.16], [-3.68, -1.34, 41.77], [-6.74, -1.34, 41.47], [-2.16, -1.33, 39.07], [-5.15, -1.33, 38.5], [-0.52, -1.32, 36.13], [-3.57, -1.32, 35.84], [-5.4, -1.34, 33.37], [-1.86, -1.41, 33.13], [-2.07, -4.32, 44.37], [-5.09, -4.32, 44.16], [-6.97, -4.33, 41.77], [-3.45, -4.33, 41.47], [-5.45, -4.32, 39.07], [-1.86, -4.32, 38.5], [-3.81, -4.32, 36.17], [-6.85, -4.32, 35.89], [-2.2, -4.33, 33.54], [-5.26, -4.32, 33.27]], "relaxed_positions_A": [[-4.94, -2.59, 6.83], [-6.58, -4.05, 6.83], [-4.94, -1.81, 8.92], [-6.58, -0.35, 8.92], [-6.57, -2.63, 12.14], [-4.93, -4.1, 12.14], [-6.57, -1.85, 14.25], [-4.93, -0.39, 14.25], [-4.93, -2.63, 17.47], [-6.57, -4.1, 17.47], [-4.93, -1.85, 19.58], [-6.57, -0.39, 19.58], [-6.57, -2.63, 22.8], [-4.93, -4.1, 22.8], [-6.57, -1.85, 24.91], [-4.93, -0.39, 24.91], [-4.93, -2.5, 28.09], [-6.57, -3.98, 28.13], [-4.93, -1.71, 30.23], [-6.58, -0.22, 30.21], [-1.65, -2.59, 6.83], [-3.3, -4.05, 6.83], [-1.65, -1.81, 8.92], [-3.3, -0.35, 8.92], [-3.29, -2.63, 12.14], [-1.64, -4.1, 12.14], [-3.29, -1.85, 14.25], [-1.64, -0.39, 14.25], [-1.64, -2.63, 17.47], [-3.29, -4.1, 17.47], [-1.64, -1.85, 19.58], [-3.29, -0.39, 19.58], [-3.29, -2.63, 22.8], [-1.64, -4.1, 22.8], [-3.29, -1.85, 24.91], [-1.64, -0.39, 24.91], [-1.64, -2.51, 28.09], [-3.29, -3.98, 28.1], [-1.65, -1.7, 30.22], [-3.3, -0.22, 30.22], [-4.94, -7.07, 6.83], [-6.58, -8.53, 6.83], [-4.94, -6.29, 8.92], [-6.58, -4.83, 8.92], [-6.57, -7.11, 12.14], [-4.93, -8.58, 12.14], [-6.57, -6.34, 14.25], [-4.93, -4.87, 14.25], [-4.93, -7.11, 17.47], [-6.57, -8.58, 17.47], [-4.93, -6.34, 19.58], [-6.57, -4.87, 19.58], [-6.57, -7.11, 22.8], [-4.93, -8.58, 22.8], [-6.57, -6.34, 24.91], [-4.93, -4.87, 24.91], [-4.94, -6.97, 28.09], [-6.58, -8.45, 28.08], [-4.93, -6.22, 30.23], [-6.56, -4.73, 30.27], [-8.23, -7.07, 6.83], [-3.3, -8.53, 6.83], [-8.23, -6.29, 8.92], [-3.3, -4.83, 8.92], [-3.29, -7.11, 12.14], [-8.22, -8.58, 12.14], [-3.29, -6.34, 14.25], [-8.22, -4.87, 14.25], [-8.22, -7.11, 17.47], [-3.29, -8.58, 17.47], [-8.22, -6.34, 19.58], [-3.29, -4.87, 19.58], [-3.29, -7.11, 22.8], [-8.22, -8.58, 22.8], [-3.29, -6.34, 24.91], [-8.22, -4.87, 24.91], [-8.22, -6.97, 28.11], [-3.29, -8.44, 28.08], [-8.22, -6.21, 30.25], [-3.29, -4.73, 30.24], [-5.27, -7.32, 44.39], [-8.28, -7.32, 44.17], [-3.59, -7.32, 41.79], [-6.65, -7.32, 41.49], [-8.64, -7.32, 39.09], [-5.05, -7.32, 38.51], [-7.09, -7.31, 36.23], [-3.58, -7.31, 35.86], [-5.41, -7.32, 33.44], [-8.38, -7.3, 33.28], [-5.27, -1.34, 44.39], [-1.71, -1.34, 44.17], [-3.59, -1.34, 41.79], [-6.65, -1.34, 41.49], [-2.07, -1.34, 39.09], [-5.05, -1.34, 38.51], [-0.49, -1.34, 36.23], [-3.58, -1.31, 35.85], [-5.42, -1.38, 33.44], [-1.82, -1.39, 33.3], [-1.98, -4.33, 44.39], [-4.99, -4.33, 44.17], [-6.87, -4.33, 41.79], [-3.36, -4.33, 41.49], [-5.35, -4.33, 39.09], [-1.76, -4.33, 38.51], [-3.79, -4.33, 36.26], [-6.87, -4.31, 35.87], [-2.18, -4.34, 33.53], [-5.14, -4.33, 33.4]], "largest_force_eV_per_A": 0.025}, "notes_on_the_results": {"warnings": ["r²SCAN all but closes P's gap, so its edges are less sure.", "The Fermi level has reached r²SCAN's own valence band, whose carriers hold it back, so the barriers are less sure. The edges are read just behind the relaxed atoms."]}, "run_times": ["structure search with the learned potential PET-MAD and D3 (110 atoms): 170 s on 16 vCPUs (AMD EPYC).", "r²SCAN+rVV10 potentials and edges of a bulk crystal in our DFT code (4 atoms): 6 s on 16 vCPUs (AMD EPYC).", "HSE06 band edges of a bulk crystal in our DFT code (4 atoms): 7 s on 16 vCPUs (AMD EPYC).", "r²SCAN+rVV10 relaxation of a slab in our DFT code, 3 runs (30 to 110 atoms): 40 to 167 s each on 16 vCPUs (AMD EPYC).", "r²SCAN+rVV10 single point of a slab in our DFT code, 3 runs (30 to 110 atoms): 38 to 214 s each on 16 vCPUs (AMD EPYC, Intel Xeon)."]}